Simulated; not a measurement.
{"property": "binding of a point defect to a dislocation", "host": "W", "host_structure": "bcc", "dislocation": "⟨100⟩ edge dislocation", "burgers_vector": "⟨100⟩, 3.15 Å long", "line": "⟨011⟩", "glide_plane": "{011}", "defect": "Re in place of W", "series": ["Substitutes for W, and its vacancy, at the ⟨100⟩ edge dislocation in W, by defect", "Re in place of W at the dislocations of W, by dislocation", "Substitutional Re at the ⟨100⟩ edge dislocation in bcc elements, by host"], "definition": "The defect's energy in the perfect crystal less that at its best place found at the core, each over the same cell without it, so that a positive value means attraction. The defect is defined by the atoms added and removed, and may take any shape.", "cell": "A periodic cell of 588 atoms, 8.9 Å long along the line, has two straight dislocations of opposite sign. Each lies 20 Å from the nearest other, and the cell was strained to cancel its mean normal stresses across the line, which leaves shear stresses of up to 0.7 GPa. One dislocation takes the defect.", "method": "Plane-wave PAW DFT in our DFT code, at 0 K, with no vibrations or spin–orbit coupling. Every run has a cutoff of 330 eV (the middle of its fade, and below the program's default for many elements), with our DFT code's larger frozen core for W, and Gaussian smearing of 0.25 eV. PBEsol relaxed the structures, at its own lattice. The values in r²SCAN and RPBE are single points on those, scaled to each one's own volume. Each supercell's energy follows our DFT code's search for lower electronic states, magnetic ones included. The reference is a perfect supercell of 252 atoms with the same length along the line. Forces are under 0.02 eV/Å, with the atoms over 11 Å across the line from the defect held, on a 1×1×2 k-mesh that is shifted by a quarter step. Half-shifted meshes of 2×2×7 and 3×3×7 in the two cells, run from the same moments with no new search, change PBEsol's binding by -0.03 eV, which is added to each method's value. They also decide between places within 0.08 eV.", "search": "At the core the learned potential PET-MAD made 47 relaxations, from unlike sites and from random leaps. DFT relaxed 4 structures: the lowest of those and some sites picked for their strain or bonding. The perfect crystal was searched likewise, with 1 in DFT.", "known_errors": "This kind of calculation narrowly missed its check against measurements. r²SCAN gave 9 of 13 bindings within a factor of 1.5 (median error 18%), while H in Al, N in Fe, O in Ta and Ag in Al were 36 to 70% too weak. Differences between like cases had 13 of 16 signs right, but a median error of 53%, where 50% was allowed. That covers only the hosts Al, Fe, Ni, Cu, Ag, Ta and W. In a test with embedded-atom potentials, this cell bound a vacancy 3% more strongly in W and 0% more strongly in Fe than a cell over twice as wide. In 5 DFT repeats, a line at least half as long again changed the binding by 0.015 eV (3%) on average. In 11 random cases, a search twice as wide and from another seed changed none by over 0.03 eV (3%). On nine bindings in Al, Cu, Mo and W, eight of them in smaller cells, r²SCAN in VASP differed by 0.012 eV (2%) on average, and by at most 0.035 eV (9%). On 27 in Al, Nb and Ta it differed by 0.029 eV (4%) on average, and most for Fe, whose moments differed too: by 0.12 eV (14%) in Ta, and by 0.23 eV in Nb, where our DFT code found no binding. In 58 tests of r²SCAN, PBEsol and RPBE on small cells, these settings gave forces within 0.5% of those at 600 eV with the default cores.", "binding_energy_eV": {"PBEsol": 0.76, "r²SCAN": 0.8, "RPBE": 0.76}, "agreement": "All find attraction. They span 0.04 eV, or 5% of their mean size.", "by_place": {"about": "PBEsol's binding at each unlike place that it relaxed, on the relaxations' mesh, plus the finer meshes' change of the best place's binding. So the other rows can be 0.1 eV off.", "columns": ["x from the core's middle (Å)", "y", "the clean site's volume (% over the crystal's)", "nearest atoms", "binding (eV)"], "rows": [[0.8, -1.4, -5.7, "11 W at 2.54–3.08 Å", 0.76], [-0.6, -1.3, 0.9, "11 W at 2.61–3.16 Å", 0.62], [1.5, 1.1, 24.5, "8 W at 2.53–3.06 Å", 0.14], [16.0, -0.6, -0.1, "14 W at 2.71–3.16 Å", 0.01, "between the dislocations"]]}, "structures_in_PBEsol": {"about": "Of the main states. Atoms are given in Å from the guest, with z along the line, and at the core y normal to {011}. The crystal's nearest neighbours are 2.73 Å apart. A Löwdin charge depends on its basis, and suits only a comparison of the two places.", "clean_core": {"atoms_unlike_the_crystal's_by_common_neighbour_analysis_in_4.46_ang_of_line": {"other": 10}}, "at_the_core": {"ang_from_the_core's_middle": 1.7, "side": "the extra half-plane's (compressed)", "clean_site's_Voronoi_volume_percent_over_the_crystal's": -5.7, "nearest_atoms": "11 W at 2.54–3.08 Å", "ang_off_its_site": 0.04, "host_atoms_that_moved_over_0.3_bonds": 0, "Lowdin_charge_e": 0.17, "moment_added_to_the_cell_muB": 0.0, "atoms": ["Re 0.00 0.00 0.00", "W 0.65 2.46 0.00", "W -1.49 -2.08 0.00", "W 1.54 -2.08 0.00", "W -1.37 0.23 -2.22", "W -1.37 0.23 2.22", "W 1.37 0.21 2.23", "W 1.37 0.21 -2.23", "W -2.77 0.39 0.00", "W 2.83 0.33 0.00", "W 0.03 -2.12 -2.23", "W 0.03 -2.12 2.23"]}, "in_the_perfect_crystal": {"nearest_atoms": "14 W at 2.73–3.15 Å", "ang_off_its_site": 0.0, "host_atoms_that_moved_over_0.3_bonds": 0, "Lowdin_charge_e": 0.23, "moment_added_to_the_cell_muB": 0.0, "atoms": ["Re 0.00 0.00 0.00", "W -1.57 2.23 0.00", "W 1.57 -2.23 0.00", "W 1.57 2.23 0.00", "W 1.57 0.00 -2.23", "W 1.57 0.00 2.23", "W -1.57 0.00 2.23", "W -1.57 -2.23 0.00", "W -1.58 0.00 -2.23", "W 3.15 0.00 0.00", "W 0.00 2.22 -2.23", "W 0.00 -2.22 2.23", "W 0.00 2.22 2.23", "W -3.15 0.00 0.00", "W 0.00 -2.23 -2.23"]}}, "run_times": ["PBEsol relaxation of the host alone in the dipole's cell, with a search for lower electronic states, in our DFT code (588 atoms): 131 s on one H200.", "a search of a defect's sites and shapes, with the learned potential PET-MAD, 2 runs (252 to 588 atoms): 75 to 160 s each on 16 vCPUs (Intel Xeon).", "PBEsol relaxation of the defect in the dipole's cell, with a search for lower electronic states, in our DFT code, 4 runs (588 atoms): 111 to 134 s each on one H100.", "PBEsol single point of the host alone in the dipole's cell, on a finer mesh, in our DFT code (588 atoms): 66 s on one H200.", "PBEsol single point of the defect in the dipole's cell, on a finer mesh, in our DFT code (588 atoms): 70 s on one H100.", "r²SCAN single point of the defect in the dipole's cell, with a search for lower electronic states, in our DFT code (588 atoms): 186 s on one H100.", "r²SCAN single point of the host alone in the dipole's cell, with a search for lower electronic states, in our DFT code (588 atoms): 182 s on one H200.", "RPBE single point of the defect in the dipole's cell, with a search for lower electronic states, in our DFT code (588 atoms): 100 s on one H100.", "RPBE single point of the host alone in the dipole's cell, with a search for lower electronic states, in our DFT code (588 atoms): 100 s on one H200.", "PBEsol relaxation of the host alone in the perfect supercell, with a search for lower electronic states, in our DFT code (252 atoms): 553 s on 16 vCPUs (AMD EPYC).", "PBEsol relaxation of the defect in the perfect supercell, with a search for lower electronic states, in our DFT code (252 atoms): 27 s on one H100.", "PBEsol single point of the host alone in the perfect supercell, on a finer mesh, in our DFT code (252 atoms): 38 s on one H200.", "PBEsol single point of the defect in the perfect supercell, on a finer mesh, in our DFT code (252 atoms): 28 s on one H100.", "r²SCAN single point of the defect in the perfect supercell, with a search for lower electronic states, in our DFT code (252 atoms): 36 s on one H100.", "r²SCAN single point of the host alone in the perfect supercell, with a search for lower electronic states, in our DFT code (252 atoms): 1,137 s on 16 vCPUs (AMD EPYC).", "RPBE single point of the defect in the perfect supercell, with a search for lower electronic states, in our DFT code (252 atoms): 23 s on one H100.", "RPBE single point of the host alone in the perfect supercell, with a search for lower electronic states, in our DFT code (252 atoms): 642 s on 16 vCPUs (AMD EPYC)."]}